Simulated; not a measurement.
{"material": "amorphous Si₈₃Ta₁₇ oxynitride with 5% N", "family": "silicate, aluminate and oxynitride glasses", "design": {"Al": 0, "Mg": 0, "Sr": 0, "La": 0, "Y": 0, "Sc": 0, "Ta": 17, "Ti": 0, "nitrogen": 5}, "nominal_atomic_percent": {"Si": 27.36, "Ta": 5.6, "O": 63.69, "N": 3.35}, "method": "One small cell of this glass, which a learned potential quenched from the melt. r²SCAN in the DFT code relaxed the atoms without spin, in a cell whose volume the potential had set, and HSE06 was run on the result. A gap lies between a cell's highest filled and lowest empty levels at Γ, so tail and defect states count. The formation energy is from the elements' crystals and O₂ and N₂ molecules, with no correction. The quench is many orders of magnitude faster than any real melt's, and the glass has no hydrogen or pores, so a deposited film may be denser or lighter. This composition may crystallise, unmix or lose nitrogen when it is really melted.", "check_against_measurements": "None of these values has been checked against measurements.", "atoms_in_the_cell": {"N": 3, "O": 52, "Si": 22, "Ta": 5}, "shows_crystalline_order": false, "formation_energy_ev_per_atom": -2.787, "r2scan_gap_ev": 1.929, "hse06_gap_ev": 3.068, "relaxation": {"converged": true, "steps": 10, "energy_change_ev": -0.224, "largest_force_left_ev_per_angstrom": 0.044}, "structure_from_the_learned_potential": {"cubic_cell_side_angstrom": 10.79, "positions_angstrom": {"N": [[5.281, 6.379, 4.379], [6.019, 2.464, 10.54], [4.323, 3.135, 7.068]], "O": [[7.371, 10.523, 6.859], [5.886, 6.783, 1.803], [6.904, 2.164, 6.281], [3.72, 8.497, 7.625], [9.425, 4.138, 1.615], [4.059, 10.434, 3.379], [9.809, 8.821, 9.908], [2.095, 4.968, 0.306], [6.19, 9.479, 2.001], [4.455, 5.961, 7.026], [3.394, 1.978, 9.424], [5.631, 1.391, 2.289], [8.087, 5.345, 3.638], [6.504, 4.609, 6.282], [5.162, 2.64, 4.495], [2.17, 4.105, 8.556], [10.645, 4.393, 9.95], [8.465, 6.895, 8.73], [2.523, 8.839, 10.089], [9.357, 8.862, 7.298], [4.035, 10.754, 0.454], [9.405, 0.326, 8.602], [0.301, 8.21, 4.913], [1.37, 6.517, 9.13], [3.152, 8.194, 4.432], [9.98, 3.67, 4.079], [3.509, 5.561, 2.377], [7.552, 8.091, 0.21], [3.466, 3.026, 1.378], [7.753, 7.159, 6.169], [10.007, 1.908, 6.479], [10.216, 6.448, 6.695], [7.911, 2.604, 8.603], [0.951, 5.518, 4.779], [9.547, 6.437, 0.312], [5.0, 8.388, 10.729], [0.841, 9.533, 8.167], [5.936, 4.523, 8.801], [5.557, 8.764, 5.884], [6.496, 10.661, 4.311], [5.684, 4.267, 2.564], [1.458, 3.998, 2.736], [3.162, 8.606, 1.801], [7.972, 4.471, 10.343], [9.597, 10.27, 4.031], [7.652, 2.798, 3.2], [1.443, 9.87, 3.304], [2.002, 7.114, 6.553], [4.894, 0.542, 6.246], [1.322, 2.792, 5.092], [1.834, 1.777, 7.343], [0.91, 0.076, 5.589]], "Si": [[3.655, 9.175, 0.37], [0.761, 4.006, 4.189], [6.114, 10.286, 5.861], [2.923, 2.733, 8.058], [6.179, 8.164, 1.019], [6.939, 3.483, 9.596], [5.05, 5.776, 2.768], [8.783, 3.954, 3.069], [0.8, 1.605, 6.096], [9.408, 4.823, 0.145], [5.233, 4.581, 7.362], [2.918, 9.282, 3.25], [0.652, 6.844, 5.666], [8.958, 7.322, 7.241], [8.825, 7.559, 10.196], [2.617, 4.384, 1.703], [0.234, 9.834, 4.444], [10.042, 9.659, 8.528], [5.285, 2.111, 6.042], [5.613, 10.642, 2.973], [6.025, 2.787, 3.13], [1.358, 4.973, 9.662]], "Ta": [[6.981, 5.891, 5.055], [2.07, 8.141, 8.405], [8.371, 1.368, 7.273], [4.396, 1.824, 0.235], [4.119, 7.533, 5.931]]}}, "structure_relaxed_by_dft": {"cubic_cell_side_angstrom": 10.79, "positions_angstrom": {"N": [[5.284, 6.391, 4.379], [5.991, 2.428, 10.478], [4.334, 3.157, 7.064]], "O": [[7.364, 10.526, 6.852], [5.918, 6.772, 1.81], [6.915, 2.158, 6.28], [3.67, 8.541, 7.642], [9.449, 4.134, 1.62], [4.044, 10.441, 3.385], [9.796, 8.803, 9.901], [2.101, 4.961, 0.283], [6.151, 9.469, 2.0], [4.51, 5.995, 7.049], [3.361, 2.054, 9.432], [5.64, 1.389, 2.286], [8.101, 5.333, 3.644], [6.508, 4.606, 6.236], [5.176, 2.629, 4.494], [2.157, 4.145, 8.518], [10.636, 4.362, 9.954], [8.478, 6.866, 8.725], [2.529, 8.805, 10.114], [9.35, 8.843, 7.293], [4.019, 10.733, 0.44], [9.416, 0.314, 8.547], [0.32, 8.224, 4.958], [1.29, 6.511, 9.143], [3.161, 8.224, 4.459], [9.999, 3.672, 4.081], [3.53, 5.594, 2.345], [7.54, 8.088, 0.192], [3.496, 3.064, 1.374], [7.743, 7.167, 6.168], [10.027, 1.918, 6.444], [10.222, 6.436, 6.692], [7.942, 2.568, 8.595], [0.972, 5.517, 4.794], [9.52, 6.411, 0.306], [4.986, 8.341, 10.736], [0.823, 9.507, 8.164], [5.995, 4.512, 8.762], [5.493, 8.789, 5.909], [6.481, 10.644, 4.314], [5.705, 4.266, 2.591], [1.468, 4.027, 2.724], [3.173, 8.599, 1.826], [7.965, 4.413, 10.368], [9.564, 10.306, 4.157], [7.667, 2.787, 3.209], [1.4, 9.858, 3.302], [2.019, 7.106, 6.586], [4.897, 0.566, 6.259], [1.354, 2.797, 5.069], [1.837, 1.804, 7.337], [0.968, 0.083, 5.589]], "Si": [[3.668, 9.158, 0.394], [0.779, 4.018, 4.183], [6.104, 10.302, 5.863], [2.913, 2.772, 8.04], [6.179, 8.161, 1.021], [6.954, 3.442, 9.571], [5.07, 5.777, 2.768], [8.795, 3.942, 3.074], [0.823, 1.606, 6.069], [9.407, 4.799, 0.147], [5.262, 4.594, 7.34], [2.886, 9.304, 3.256], [0.662, 6.846, 5.674], [8.958, 7.303, 7.235], [8.817, 7.542, 10.188], [2.64, 4.405, 1.691], [0.206, 9.849, 4.472], [10.017, 9.637, 8.524], [5.3, 2.126, 6.038], [5.595, 10.639, 2.971], [6.045, 2.772, 3.136], [1.336, 4.963, 9.656]], "Ta": [[6.985, 5.91, 5.027], [2.027, 8.127, 8.454], [8.397, 1.357, 7.237], [4.368, 1.827, 0.214], [4.051, 7.575, 5.989]]}}, "run_times": ["a learned potential's quench at 7 K/ps in LAMMPS, 4 melts to a run, 4 runs (400 to 401 atoms): 3,782 to 4,994 s each on 4 vCPUs (AMD EPYC).", "a learned potential's quench of 6 small cells in LAMMPS (82 atoms): 264 s on 4 vCPUs (AMD EPYC).", "r²SCAN relaxation, 6 runs (79 to 82 atoms): 43 to 122 s each on 16 vCPUs (AMD EPYC, Intel Xeon).", "r²SCAN single point, 6 runs (79 to 82 atoms): 6 to 11 s each on 16 vCPUs (AMD EPYC).", "HSE06 single point, 6 runs (79 to 82 atoms): 15 to 27 s each on 16 vCPUs (AMD EPYC)."]}